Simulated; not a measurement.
{"series": "Core-level shifts of As in germanium", "what_changes": "its site, its partner and the charge", "about": "These values are gathered from the members' own records, and the series may have further members that aren't given here. A pair of members is compared in the methods that have both. The methods disagree on it if two put it in opposite orders, each by more than any stated margin, and it's otherwise too close to tell if one is within that margin. Signs are counted likewise. A percentage is null where the mean size is within the margin. Agreement between methods doesn't show that they're right.", "quantities": [{"quantity": "its As 3d shift, against the line of As_Ge(+1) in the same crystal, in eV", "methods_and_checks": ["Each is a ΔSCF shift in VASP, with a whole core hole, on r²SCAN's structure in a cell of 216 sites, and is positive for a higher binding energy. A small v is a vacancy. This method missed its lab check: r²SCAN's shifts of hosts' atoms were a mean 56% off those measured for the same bonds at surfaces, at interfaces and in films, mostly too large at charged defects and too small at neutral ones, and its shifts of guests were 89% off. That of Si–H in silicon had the wrong sign, and no metal's line was checked. This PAW file for As freezes the shallow 3d shell that holds the hole, which can put its shifts off, above all beside O or F. With one k-point, atoms that should be alike beside a deep defect in silicon can differ in their places and shifts, and the most shifted of them is the one given. This host's narrow gap probably gives it the same error."], "members": [{"member": "Al_Ge–As_Ge(0)", "note": "The As has 1 Al at 2.48 Å and 3 Ge at 2.48 Å. With the hole in the reference the lowest empty level lies only 0.17 eV in PBEsol above the highest filled one, at this k-point. So some charge may have fallen towards that hole, or another final state may lie close by, and this shift is less sure.", "r²SCAN": -0.48, "HSE06": -0.49, "PBEsol": -0.44}, {"member": "As_Ge–As_Ge(0), its first As", "note": "The As has 3 Ge at 2.42 Å. With the hole in the reference the lowest empty level lies only 0.17 eV in PBEsol above the highest filled one, at this k-point. So some charge may have fallen towards that hole, or another final state may lie close by, and this shift is less sure.", "r²SCAN": -1.24, "HSE06": -1.26, "PBEsol": -1.07}, {"member": "As_Ge–As_Ge(0), its second As", "note": "The As has 3 Ge at 2.47 Å. With the hole in the reference the lowest empty level lies only 0.17 eV in PBEsol above the highest filled one, at this k-point. So some charge may have fallen towards that hole, or another final state may lie close by, and this shift is less sure.", "r²SCAN": -0.98, "HSE06": -0.98, "PBEsol": -0.88}, {"member": "As_Ge–B_Ge(0)", "note": "The As has 1 B at 2.18 Å and 3 Ge at 2.52 Å. With the hole the lowest empty level lies only 0.19 eV in PBEsol above the highest filled one, at this k-point. So some charge may have fallen towards that hole, or another final state may lie close by, and this shift is less sure. With the hole in the reference the lowest empty level lies only 0.17 eV in PBEsol above the highest filled one, at this k-point. So some charge may have fallen towards that hole, or another final state may lie close by, and this shift is less sure.", "r²SCAN": -0.21, "HSE06": -0.21, "PBEsol": -0.19}, {"member": "As_Ge–Bi_Ge(0)", "note": "The As has 3 Ge at 2.44 Å. With the hole in the reference the lowest empty level lies only 0.17 eV in PBEsol above the highest filled one, at this k-point. So some charge may have fallen towards that hole, or another final state may lie close by, and this shift is less sure.", "r²SCAN": -1.17, "HSE06": -1.19, "PBEsol": -1.01}, {"member": "As_Ge–C_Ge(-1)", "note": "The As has 3 Ge at 2.46 to 2.47 Å and 1 C at 3.04 Å. With the hole in the reference the lowest empty level lies only 0.17 eV in PBEsol above the highest filled one, at this k-point. So some charge may have fallen towards that hole, or another final state may lie close by, and this shift is less sure.", "r²SCAN": -1.26, "HSE06": -1.27, "PBEsol": -1.12}, {"member": "As_Ge–F_i(0)", "note": "The As has 4 Ge at 2.48 to 2.67 Å. With the hole in the reference the lowest empty level lies only 0.17 eV in PBEsol above the highest filled one, at this k-point. So some charge may have fallen towards that hole, or another final state may lie close by, and this shift is less sure.", "r²SCAN": -0.55, "HSE06": -0.56, "PBEsol": -0.5}, {"member": "As_Ge–Ga_Ge(0)", "note": "The As has 3 Ge at 2.48 Å and 1 Ga at 2.50 Å. With the hole in the reference the lowest empty level lies only 0.17 eV in PBEsol above the highest filled one, at this k-point. So some charge may have fallen towards that hole, or another final state may lie close by, and this shift is less sure.", "r²SCAN": -0.47, "HSE06": -0.48, "PBEsol": -0.43}, {"member": "As_Ge–H_i(0)", "note": "The As has 4 Ge at 2.47 to 3.05 Å. With the hole in the reference the lowest empty level lies only 0.17 eV in PBEsol above the highest filled one, at this k-point. So some charge may have fallen towards that hole, or another final state may lie close by, and this shift is less sure.", "r²SCAN": -0.88, "HSE06": -0.88, "PBEsol": -0.79}, {"member": "As_Ge–In_Ge(0)", "note": "The As has 3 Ge at 2.46 Å and 1 In at 2.62 Å. With the hole in the reference the lowest empty level lies only 0.17 eV in PBEsol above the highest filled one, at this k-point. So some charge may have fallen towards that hole, or another final state may lie close by, and this shift is less sure.", "r²SCAN": -0.56, "HSE06": -0.57, "PBEsol": -0.5}, {"member": "As_Ge–N_Ge(0)", "note": "The As has 3 Ge at 2.45 to 2.46 Å and 1 N at 3.14 Å. With the hole in the reference the lowest empty level lies only 0.17 eV in PBEsol above the highest filled one, at this k-point. So some charge may have fallen towards that hole, or another final state may lie close by, and this shift is less sure.", "r²SCAN": -1.06, "HSE06": -1.08, "PBEsol": -0.95}, {"member": "As_Ge–O_i(+1)", "note": "The As has 4 Ge at 2.44 to 2.50 Å and 1 O at 2.85 Å. With the hole in the reference the lowest empty level lies only 0.17 eV in PBEsol above the highest filled one, at this k-point. So some charge may have fallen towards that hole, or another final state may lie close by, and this shift is less sure.", "r²SCAN": -0.15, "HSE06": -0.15, "PBEsol": -0.13}, {"member": "As_Ge–P_Ge(0)", "note": "The As has 3 Ge at 2.47 Å. With the hole in the reference the lowest empty level lies only 0.17 eV in PBEsol above the highest filled one, at this k-point. So some charge may have fallen towards that hole, or another final state may lie close by, and this shift is less sure.", "r²SCAN": -0.99, "HSE06": -0.99, "PBEsol": -0.89}, {"member": "As_Ge–S_Ge(+1)", "note": "The As has 3 Ge at 2.45 Å. With the hole in the reference the lowest empty level lies only 0.17 eV in PBEsol above the highest filled one, at this k-point. So some charge may have fallen towards that hole, or another final state may lie close by, and this shift is less sure.", "r²SCAN": -0.92, "HSE06": -0.94, "PBEsol": -0.82}, {"member": "As_Ge–Sb_Ge(0)", "note": "The As has 5 Ge at 2.43 to 3.14 Å. With the hole in the reference the lowest empty level lies only 0.17 eV in PBEsol above the highest filled one, at this k-point. So some charge may have fallen towards that hole, or another final state may lie close by, and this shift is less sure.", "r²SCAN": -1.24, "HSE06": -1.25, "PBEsol": -1.09}, {"member": "As_Ge–Si_Ge(+1)", "note": "The As has 1 Si at 2.43 Å and 3 Ge at 2.50 Å. With the hole the lowest empty level lies only 0.16 eV in PBEsol above the highest filled one, at this k-point. So some charge may have fallen towards that hole, or another final state may lie close by, and this shift is less sure. With the hole in the reference the lowest empty level lies only 0.17 eV in PBEsol above the highest filled one, at this k-point. So some charge may have fallen towards that hole, or another final state may lie close by, and this shift is less sure.", "r²SCAN": 0.04, "HSE06": 0.05, "PBEsol": 0.04}, {"member": "As_Ge–Sn_Ge(+1)", "note": "The As has 3 Ge at 2.48 Å and 1 Sn at 2.63 Å.", "r²SCAN": -0.11, "HSE06": -0.11}, {"member": "As_Ge–v_Ge(-1)", "note": "The As has 3 Ge at 2.48 Å. In the search for starts, another spin was too close to this closed shell to tell which is lower. With the hole in the reference the lowest empty level lies only 0.17 eV in PBEsol above the highest filled one, at this k-point. So some charge may have fallen towards that hole, or another final state may lie close by, and this shift is less sure.", "r²SCAN": -1.14, "HSE06": -1.14, "PBEsol": -1.03}], "agreement": {"margin": 0.1, "all methods": {"on_each_member's_sign": {"agree": 17, "disagree": 0, "too_close_to_tell": 1}, "on_each_pair's_order": {"agree": 124, "disagree": 0, "too_close_to_tell": 29}}, "HSE06 against r²SCAN": {"on_each_member's_sign": {"agree": 17, "disagree": 0, "too_close_to_tell": 1}, "on_each_pair's_order": {"agree": 127, "disagree": 0, "too_close_to_tell": 26}, "mean_difference": -0.00722, "mean_absolute_difference_as_percent_of_the_mean_size": 1.1, "mean_absolute_difference_in_changes_between_members_as_percent_of_their_mean_size": 2.0}, "PBEsol against r²SCAN": {"on_each_member's_sign": {"agree": 16, "disagree": 0, "too_close_to_tell": 1}, "on_each_pair's_order": {"agree": 109, "disagree": 0, "too_close_to_tell": 27}, "mean_difference": 0.0859, "mean_absolute_difference_as_percent_of_the_mean_size": 10.9, "mean_absolute_difference_in_changes_between_members_as_percent_of_their_mean_size": 12.7}}}]}